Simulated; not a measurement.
{"formula": "K3WN3", "space_group": "Cmcm", "property": "orbital make-up of the electronic states", "method": {"name": "r²SCAN, with Löwdin's projections of the states", "program": "our DFT code", "known_error": "In our tests on 61 crystals, our DFT code and VASP agreed within 0.05 eV on a centre and 1 point on a share nine times in ten, but another choice of orbitals often changes a share by 10 to 60% of itself, and typically moves a centre by 0.1 eV, or by 0.3 for an early metal's d and 0.7 for a metal's p."}, "notes": ["Our DFT code projects the states on free atoms' orbitals, made orthogonal by Löwdin's method, and our own script averages over energy, so counts and shares are approximate.", "A shell's centre is the mean energy of the middle 80% of its filled states, over all its element's atoms, and its marks are the means around their 10% and 90% points. Its count includes its share of the bonds, so a formally empty shell has one too.", "What a shell has below the lowest energy that is counted, as in the 2s bands of N, O and F, is left out, so its count can be short.", "Energies are from the valence-band top, and states are counted down to −12 eV, or −17 for K 3p. A shell may have gaps between its marks, so its centre is a mean and needn't be a level. Weight in a distant band can pull a mark far out, and the centre too.", "The shares of the highest filled and the lowest empty state are means over any states that are degenerate with them. Those within 0.3 eV can differ, since a flatter band nearby can outweigh that state.", "The rest of the states lies in shells that aren't named, such as most elements' outer s, or in no orbital, as between the atoms. Most metals' empty p shells aren't projected on, so their neighbours' counts and shares take in part of that weight.", "These states are calculated without spin–orbit coupling, which would split W 5d.", "The remaining notes are on the crystal's structure and ground state.", "The gap in r²SCAN is typically 20 to 30% too narrow, by our tests."], "values": {"filled_shells": {"K 3p": {"electrons_per_atom": 6.0, "centre_eV": -13.8, "lower_mark_eV": -14.3, "upper_mark_eV": -13.2}, "W 5d": {"electrons_per_atom": 3.6, "centre_eV": -3.16, "lower_mark_eV": -4.5, "upper_mark_eV": -2.0}, "N 2p": {"electrons_per_atom": 4.3, "centre_eV": -1.77, "lower_mark_eV": -4.0, "upper_mark_eV": -0.2}}, "shares_within_0.3_eV_of_the_valence_band_top_percent": {"N 2p": 94, "the rest": 6}, "shares_within_0.3_eV_of_the_conduction_band_bottom_percent": {"W 5d": 60, "N 2p": 15, "the rest": 25}, "shares_of_the_highest_filled_state_percent": {"N 2p": 96, "the rest": 4}, "shares_of_the_lowest_empty_state_percent": {"W 5d": 60, "N 2p": 9, "the rest": 31}}, "structure": {"cell": {"a": 12.137, "b": 7.096, "c": 6.458}, "sites": [["K", "4c", 0, 0.3618, 0.25], ["K", "8e", 0.2363, 0, 0], ["W", "4c", 0, 0.8493, 0.25], ["N", "4a", 0, 0, 0], ["N", "8g", 0.1229, 0.7021, 0.25]], "relaxed_in": "r²SCAN", "starting_structure": "a guess, made by putting other elements into another crystal's structure, and relaxing or resizing it with learned potentials"}, "ground_state": {"method": "r²SCAN", "program": "our DFT code", "energy_above_hull_meV_per_atom": 0, "magnetic_order": "none"}, "notes_on_the_results": {"notes": ["The highest energy at which K 3p holds most of the states is −13.20 eV, with no empty range between that and the next filled states."]}, "run_times": {"this_property": ["Our DFT code, r²SCAN single point with density of states (14 atoms, 4×4×4 k-mesh, 9×9×9 k-mesh for the density of states): 19 s on 16 vCPUs (AMD EPYC)."]}}